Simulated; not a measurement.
{"material": "R-3m KErTe₂(10-14) on P-4m2 HgCdTe₂(001) [zincblende (100)]", "family": "junctions of semiconductors and insulators", "design": {"substrate": "HgCdTe2", "film": "KErTe2", "fit": 1}, "method": "One abrupt interface between two stoichiometric slabs in vacuum, at 0 K, with the film strained to the substrate. Indices are on the axes of each space group's standard setting. Each crystal was relaxed beforehand in r²SCAN+rVV10 in VASP. The learned potential PET-MAD ranked its faces and endings, and with D3 chose the arrangement, and but for magnetic metals and some other magnets set the film's thinning and inner displacements and each slab's far face, which DFT holds as they are. r²SCAN+rVV10 in our DFT code (PAW, 480 eV, dipole correction) relaxed up to 6 Å on each side of the interface, and the same atoms of each slab alone, for up to three pairs of endings. The values are those of the pair with the highest work of separation less the cost of its two cuts, which is the potential's less what the bare slabs gain in DFT. Band edges are those of the unstrained bulk crystals in HSE06, plus any spin–orbit shift from r²SCAN in VASP, lined up by the atoms' potentials in each slab's middle, and followed to the interface along any field there.", "check_against_measurements": {"summary": "The valence offsets were compared with published measurements on 103 pairs, whatever face was measured, and the conduction offsets on 40, many of them derived from measured gaps. They were 0.91 and 0.93 eV off (root mean square). Half of the valence offsets were within 0.38 eV, but 19 missed by over 1 eV, and the worst by 3.9 eV. Sorted afterwards, those with a face that is said to be made neutral by a partly filled plane, or with a warning of a field, did no better than predicting no change, and those with a gap of over 6 eV were about 1.2 eV off. The work and the dipole are unchecked. About a fifth of the library was added after this comparison: most of its magnets, ordered alloys and semimetals, every crystal of over 24 atoms, and those with Pr, Nd or a noble gas.", "properties": {"valence offset": {"bar": "missed, with a mean error in a change of 0.92 eV, against a bar of 0.35 and 1.76 for predicting no change", "least_change_taken_as_resolved": "0.95 eV"}, "conduction offset": {"bar": "missed, with a mean error in a change of 0.70 eV, against a bar of 0.35 and 1.42 for predicting no change", "least_change_taken_as_resolved": "0.95 eV"}}}, "warnings": ["HgCdTe₂'s bare levels, and so the dipole, are those of its partly filled plane, and may be far from a real surface's.", "Spin–orbit coupling may close or invert HgCdTe₂'s gap, which these edges don't allow for, so they may be out by a few tenths of an eV.", "The 4f electrons of Er are held in the core, as for a trivalent atom, by pslibrary's PAW files with an added f projector that was set by agreement with VASP.", "HgCdTe₂ is a small ordered cell, which stands for a crystal whose mixed atoms are usually disordered. Its gap and band edges may differ from a random one's by a few tenths of an eV.", "Nothing tests whether the two crystals would react, or whether this interface could be grown. Other faces, endings or oxygen contents can give very different values."], "caution": "Some of these results are doubtful; see the notes after them.", "substrate": {"formula": "HgCdTe2", "space_group": "P-4m2", "lattice_lengths_A": [4.609, 4.609, 6.555], "face": "(001)", "cells_in_the_ending": 2, "outer_planes_before_relaxing": "Hg, Te₂ at 1.6 Å", "hse06_gap_eV": 0.43, "r2scan_rvv10_gap_without_spin_orbit_coupling_eV": 0.29, "spin_orbit_coupling_included": true, "bare_ionisation_energy_eV": 5.07, "bare_electron_affinity_eV": 4.63}, "film": {"formula": "KErTe2", "space_group": "R-3m", "lattice_lengths_A": [4.428, 4.428, 24.321], "face": "(10-14)", "cells_in_the_ending": 1, "outer_planes_before_relaxing": "KErTe, Te at 0.3 Å", "note": "The lattice lengths are the unstrained crystal's, and the bare levels the strained film's.", "hse06_gap_eV": 1.65, "r2scan_rvv10_gap_without_spin_orbit_coupling_eV": 1.6, "spin_orbit_coupling_included": true, "bare_ionisation_energy_eV": 4.57, "bare_electron_affinity_eV": 2.92}, "fit": "2 cells of KErTe₂(10-14) on 4 of HgCdTe₂(001), with [20-2-1] along [010], in 85.0 Å² and 112 atoms; the film is strained by +4.1% and −3.8% in the plane and +0.4% along its normal", "values": {"valence_offset_eV": 0.07, "conduction_offset_eV": 1.29, "work_of_separation_J_per_m2": 0.49, "shortest_distance_across_A": 3.03, "interface_dipole_eV": -0.43, "alignment": "between types I and II, as the two valence edges are nearly level"}, "standard_errors": {}, "definitions": {"valence_offset_eV": "The film's valence edge less the substrate's.", "conduction_offset_eV": "The film's conduction edge less the substrate's.", "work_of_separation_J_per_m2": "The energy to part the interface into two relaxed slabs, with the film still strained.", "shortest_distance_across_A": "The shortest distance between an atom of the substrate and one of the film.", "interface_dipole_eV": "How far joining raises the film's levels against the substrate's, from where a common vacuum level puts them."}, "search": ["the learned potential PET-MAD, with D3's dispersion, relaxed 32 placings, and has a work of separation of 0.46 J/m² for this one", "HgCdTe₂(001) is made neutral by a partly filled outer plane, and ends, before relaxing and in 2 cells of its face, in Hg, Te₂ at 1.6 Å", "KErTe₂ ends, before relaxing and in one cell of its face, in KErTe, Te at 0.3 Å", "HgCdTe₂'s indices are on its ordered cell's axes, and its (001) is the (100) face of its parent zincblende", "the potential has no spin, and was given Y in place of Er"], "other_endings": [], "bonding": "shortest distance across 3.03 Å (Te–Hg, the film's atom first); contacts within 1.17 times their covalent radii and 0.7 Å of both atoms' shortest: Te–Hg 2.4 per nm² at 3.03–3.12 Å, Er–Te 2.4 per nm² at 3.26 Å, K–Te 2.4 per nm² at 3.38 Å, Er–Hg 2.4 per nm² at 3.51–3.52 Å, K–Hg 2.4 per nm² at 3.70–3.71 Å", "structure": {"cell_A": [[0.0, 9.218, 0.0], [-9.218, 0.0, 0.0], [0.0, 0.0, 56.0]], "symbols": "Hg Te Te Cd Cd Te Te Hg Hg Te Te Cd Cd Te Te Hg Hg Te Te Cd Cd Te Te Hg Hg Te Te Cd Cd Te Te Hg Hg Te Te Cd Cd Te Te Hg Hg Te Te Cd Cd Te Te Hg Hg Te Te Cd Cd Te Te Hg Hg Te Te Cd Cd Te Te Hg Te K Er Te Te K Er Te Te K Er Te Te K Er Te Te K Er Te Te K Er Te Te K Er Te Te K Er Te Te K Er Te Te K Er Te Te K Er Te Te K Er Te", "substrate_atoms": 64, "positions_from_the_learned_potential_A": [[-9.22, 0.0, 6.52], [-9.22, 6.58, 6.62], [-0.0, 2.63, 6.63], [-6.91, 2.3, 8.32], [-6.92, 6.9, 8.33], [-6.9, 4.6, 9.96], [-2.32, 4.6, 9.96], [0.0, 0.0, 11.61], [0.0, 4.61, 11.61], [-0.0, 6.91, 13.25], [0.0, 2.3, 13.25], [-6.91, 2.3, 14.88], [-6.91, 6.91, 14.88], [-6.91, 4.61, 16.52], [-2.3, 4.61, 16.52], [0.0, 0.0, 18.16], [0.0, 4.61, 18.16], [-0.0, 6.91, 19.81], [0.0, 2.3, 19.81], [-6.91, 2.3, 21.44], [-6.91, 6.91, 21.44], [-6.91, 4.61, 23.07], [-2.3, 4.61, 23.07], [0.0, 0.0, 24.72], [0.0, 4.61, 24.72], [-0.0, 6.91, 26.36], [-0.01, 2.31, 26.37], [-6.92, 2.28, 27.98], [-6.92, 6.87, 27.99], [-6.6, 4.58, 29.61], [-2.64, 4.59, 29.61], [-0.01, 4.29, 30.12], [-4.61, 4.61, 6.52], [-4.61, 1.98, 6.62], [-4.61, 7.24, 6.63], [-2.3, 6.91, 8.32], [-2.31, 2.3, 8.33], [-2.29, 9.21, 9.96], [-6.93, 9.21, 9.96], [-4.61, 4.61, 11.61], [-4.61, 0.0, 11.61], [-4.61, 2.3, 13.25], [-4.61, 6.91, 13.25], [-2.3, 6.91, 14.88], [-2.3, 2.3, 14.88], [-2.3, 0.0, 16.52], [-6.91, 0.0, 16.52], [-4.61, 4.61, 18.16], [-4.61, 0.0, 18.16], [-4.61, 2.3, 19.81], [-4.61, 6.91, 19.81], [-2.3, 6.91, 21.44], [-2.3, 2.3, 21.44], [-2.3, 0.0, 23.07], [-6.91, 0.0, 23.07], [-4.61, 4.61, 24.72], [-4.61, 0.0, 24.72], [-4.62, 2.28, 26.36], [-4.61, 6.93, 26.37], [-2.3, 6.87, 27.98], [-2.32, 2.28, 27.98], [-2.0, 9.19, 29.69], [-7.24, 9.2, 29.68], [-4.62, 0.19, 30.33], [-2.32, 6.73, 49.48], [-0.02, 4.13, 49.33], [-0.02, 8.63, 48.96], [-6.93, 1.53, 49.06], [-0.02, 8.69, 46.0], [-6.93, 6.14, 45.98], [-6.93, 1.59, 45.97], [-0.02, 3.63, 45.79], [-2.32, 1.5, 42.86], [-0.02, 8.15, 42.67], [-0.02, 3.54, 42.67], [-6.93, 5.59, 42.48], [-0.02, 3.46, 39.6], [-6.93, 0.9, 39.41], [-6.93, 5.51, 39.41], [-0.02, 7.56, 39.22], [-2.34, 5.41, 36.35], [-0.02, 2.88, 36.12], [-0.02, 7.47, 36.11], [-6.95, 0.33, 35.98], [-0.02, 7.36, 33.05], [-2.39, 4.86, 32.97], [-2.25, 0.29, 32.9], [-0.02, 2.37, 32.67], [-6.93, 6.73, 49.48], [-4.62, 4.13, 49.33], [-4.63, 8.63, 48.96], [-2.32, 1.53, 49.06], [-4.63, 8.69, 46.0], [-2.32, 6.14, 45.98], [-2.33, 1.59, 45.97], [-4.63, 3.63, 45.79], [-6.93, 1.5, 42.86], [-4.63, 8.15, 42.67], [-4.63, 3.54, 42.67], [-2.32, 5.59, 42.48], [-4.63, 3.46, 39.6], [-2.32, 0.9, 39.41], [-2.32, 5.51, 39.41], [-4.63, 7.56, 39.22], [-6.91, 5.41, 36.35], [-4.63, 2.84, 36.12], [-4.63, 7.51, 36.1], [-2.3, 0.33, 35.98], [-4.63, 7.43, 33.03], [-6.85, 4.86, 32.97], [-6.99, 0.28, 32.89], [-4.63, 2.24, 32.64]], "relaxed_positions_A": [[-9.22, 0.0, 6.52], [-9.22, 6.58, 6.62], [-0.0, 2.63, 6.63], [-6.91, 2.3, 8.32], [-6.92, 6.9, 8.33], [-6.9, 4.6, 9.96], [-2.32, 4.6, 9.96], [0.0, 0.0, 11.61], [0.0, 4.61, 11.61], [0.0, 6.91, 13.25], [0.0, 2.3, 13.25], [-6.91, 2.3, 14.88], [-6.91, 6.91, 14.88], [-6.91, 4.61, 16.52], [-2.3, 4.61, 16.52], [0.0, 0.0, 18.16], [0.0, 4.61, 18.16], [0.0, 6.91, 19.81], [0.0, 2.3, 19.81], [-6.91, 2.3, 21.44], [-6.91, 6.91, 21.44], [-6.91, 4.61, 23.07], [-2.3, 4.61, 23.07], [0.0, 0.0, 24.72], [0.0, 4.61, 24.72], [-0.0, 6.91, 26.35], [-0.0, 2.31, 26.36], [-6.92, 2.27, 27.99], [-6.92, 6.87, 27.99], [-6.59, 4.58, 29.6], [-2.64, 4.58, 29.6], [-0.01, 4.24, 30.17], [-4.61, 4.61, 6.52], [-4.61, 1.98, 6.62], [-4.61, 7.24, 6.63], [-2.3, 6.91, 8.32], [-2.31, 2.3, 8.33], [-2.29, 9.21, 9.96], [-6.93, 9.21, 9.96], [-4.61, 4.61, 11.61], [-4.61, 0.0, 11.61], [-4.61, 2.3, 13.25], [-4.61, 6.91, 13.25], [-2.3, 6.91, 14.88], [-2.3, 2.3, 14.88], [-2.3, 0.0, 16.52], [-6.91, 0.0, 16.52], [-4.61, 4.61, 18.16], [-4.61, 0.0, 18.16], [-4.61, 2.3, 19.81], [-4.61, 6.91, 19.81], [-2.3, 6.91, 21.44], [-2.3, 2.3, 21.44], [-2.3, 0.0, 23.07], [-6.91, 0.0, 23.07], [-4.61, 4.61, 24.72], [-4.61, 0.0, 24.72], [-4.61, 2.27, 26.35], [-4.61, 6.94, 26.36], [-2.3, 6.87, 27.99], [-2.31, 2.27, 27.99], [-1.99, 9.18, 29.68], [-7.24, 9.18, 29.68], [-4.62, 0.26, 30.31], [-2.32, 6.79, 49.43], [-0.01, 4.19, 49.28], [-0.01, 8.7, 48.9], [-6.93, 1.6, 49.0], [-0.02, 8.76, 45.94], [-6.93, 6.21, 45.93], [-6.93, 1.66, 45.91], [-0.02, 3.7, 45.73], [-2.32, 1.56, 42.8], [-0.01, 8.22, 42.61], [-0.01, 3.61, 42.61], [-6.93, 5.66, 42.42], [-0.01, 3.53, 39.55], [-6.93, 0.97, 39.36], [-6.93, 5.58, 39.36], [-0.01, 7.63, 39.16], [-2.33, 5.46, 36.32], [-0.01, 2.91, 36.1], [-0.01, 7.49, 36.1], [-6.94, 0.34, 35.94], [-0.01, 7.39, 33.04], [-2.38, 4.86, 32.96], [-2.26, 0.26, 32.92], [-0.01, 2.32, 32.63], [-6.93, 6.79, 49.43], [-4.62, 4.19, 49.28], [-4.62, 8.7, 48.9], [-2.32, 1.6, 49.0], [-4.62, 8.76, 45.94], [-2.32, 6.21, 45.93], [-2.32, 1.66, 45.91], [-4.62, 3.7, 45.73], [-6.93, 1.56, 42.8], [-4.62, 8.22, 42.61], [-4.62, 3.61, 42.61], [-2.32, 5.66, 42.42], [-4.62, 3.53, 39.55], [-2.32, 0.97, 39.36], [-2.32, 5.58, 39.36], [-4.62, 7.63, 39.16], [-6.91, 5.46, 36.32], [-4.62, 2.87, 36.11], [-4.62, 7.52, 36.1], [-2.3, 0.34, 35.94], [-4.62, 7.44, 33.02], [-6.86, 4.86, 32.96], [-6.97, 0.26, 32.92], [-4.62, 2.21, 32.63]], "largest_force_eV_per_A": 0.016}, "notes_on_the_results": {"known_limit": "Under HgCdTe₂(001), the ordered cell's planes have unlike shares of its two mixed elements, where a random alloy's are alike. So the bare levels and the values there belong to that ordering and ending, and needn't be the alloy's. Where our DFT code holds a lanthanide's 4f shell in the core, it uses pslibrary's PAW files with an added f projector. That projector was set by agreement with VASP, so a repeat in VASP isn't wholly independent. ", "warnings": ["In the slab of KErTe₂, the elements' potentials have shifted from the bulk's by amounts that differ by 0.31 eV, and their mean places its edges.", "Alone, the slab of HgCdTe₂ has rearranged, moving an atom of Hg by 1.5 Å, much as in the joined cell. Its bare levels are that slab's, and the work is measured against it."]}, "run_times": ["structure search with the learned potential PET-MAD and D3 (112 atoms): 189 s on 16 vCPUs (AMD EPYC).", "r²SCAN+rVV10 potentials and edges of a bulk crystal in our DFT code, 2 runs (4 atoms): 4 to 7 s each on 16 vCPUs (AMD EPYC).", "HSE06 band edges of a bulk crystal in our DFT code (4 atoms): 8 s on 16 vCPUs (AMD EPYC).", "HSE06 band edges of a bulk crystal in our DFT code (4 atoms): 27 s on 16 vCPUs (AMD EPYC).", "r²SCAN+rVV10 relaxation of a slab in our DFT code, 3 runs (48 to 112 atoms): 86 to 544 s each on 16 vCPUs (AMD EPYC).", "r²SCAN+rVV10 single point of a slab in our DFT code, 3 runs (48 to 112 atoms): 19 to 107 s each on 16 vCPUs (AMD EPYC)."]}